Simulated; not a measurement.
{"material": "I-42m Ag₂ZnSnS₄(001) on C2/c Bi₂Se₃O₁₀(100)", "family": "junctions of semiconductors and insulators", "design": {"substrate": "Bi2Se3O10", "film": "Ag2ZnSnS4", "fit": 1}, "method": "One abrupt interface between two stoichiometric slabs in vacuum, at 0 K, with the film strained to the substrate. Indices are on the axes of each space group's standard setting. Each crystal was relaxed beforehand in r²SCAN+rVV10 in VASP. The learned potential PET-MAD ranked its faces and endings, and with D3 chose the arrangement, and but for magnetic metals and some other magnets set the film's thinning and inner displacements and each slab's far face, which DFT holds as they are. r²SCAN+rVV10 in our DFT code (PAW, 480 eV, dipole correction) relaxed up to 6 Å on each side of the interface, and the same atoms of each slab alone, for up to three pairs of endings. The values are those of the pair with the highest work of separation less the cost of its two cuts, which is the potential's less what the bare slabs gain in DFT. Band edges are those of the unstrained bulk crystals in HSE06, plus any spin–orbit shift, lined up by the atoms' potentials in each slab's middle, and followed to the interface along any field there. The spin–orbit shifts of Bi₂Se₃O₁₀ are HSE06's own, on that build. They're how far the whole zone's edges move, against the mean potential, when the coupling is turned on. The spin–orbit shifts of Ag₂ZnSnS₄ are from r²SCAN in VASP.", "check_against_measurements": {"summary": "The valence offsets were compared with published measurements on 103 pairs, whatever face was measured, and the conduction offsets on 40, many of them derived from measured gaps. They were 0.91 and 0.93 eV off (root mean square). Half of the valence offsets were within 0.38 eV, but 19 missed by over 1 eV, and the worst by 3.9 eV. Sorted afterwards, those with a face that is said to be made neutral by a partly filled plane, or with a warning of a field, did no better than predicting no change, and those with a gap of over 6 eV were about 1.2 eV off. The work and the dipole are unchecked. About a fifth of the library was added after this comparison: most of its magnets, ordered alloys and semimetals, every crystal of over 24 atoms, and those with Pr, Nd or a noble gas.", "properties": {"valence offset": {"bar": "missed, with a mean error in a change of 0.92 eV, against a bar of 0.35 and 1.76 for predicting no change", "least_change_taken_as_resolved": "0.95 eV"}, "conduction offset": {"bar": "missed, with a mean error in a change of 0.70 eV, against a bar of 0.35 and 1.42 for predicting no change", "least_change_taken_as_resolved": "0.95 eV"}}}, "known_limit": "Our DFT code often warns that a k-mesh, which is shifted off Γ, lacks the crystal's symmetry. For 107 bulk crystals with that warning, the HSE06 gaps were within 0.1 eV of VASP's. Its effect on the slabs is untested.", "warnings": ["Only those faces of Bi₂Se₃O₁₀ that have small cells were tried, so it may have one of lower energy.", "Nothing tests how far the two crystals would react in time, or whether this interface could be grown. Other faces, endings or oxygen contents can give very different values."], "caution": "Some of these results are doubtful; see the notes after them.", "substrate": {"formula": "Bi2Se3O10", "space_group": "C2/c", "lattice_lengths_A": [15.754, 7.417, 8.029], "face": "(100)", "cells_in_the_ending": 1, "outer_planes_before_relaxing": "O, SeO at 1.2 Å, O at 1.6 Å, O at 2.7 Å (the cut goes through a plane of Se₂O₄, and leaves it partly filled, with SeO₂)", "on_the_relaxed_bare_face": "each element's outermost atom lies at a depth of 0.0 Å for O, 0.7 Å for Se and 3.1 Å for Bi", "hse06_gap_eV": 4.45, "r2scan_rvv10_gap_without_spin_orbit_coupling_eV": 3.95, "spin_orbit_coupling_included": true, "bare_ionisation_energy_eV": 9.11, "bare_electron_affinity_eV": 4.66}, "film": {"formula": "Ag2ZnSnS4", "space_group": "I-42m", "lattice_lengths_A": [5.451, 5.451, 12.152], "face": "(001)", "cells_in_the_ending": 1, "outer_planes_before_relaxing": "Ag, S₂ at 1.6 Å (the cut goes through a plane of Ag₂, and leaves it partly filled, with Ag)", "on_the_relaxed_bare_face": "each element's outermost atom lies at a depth of 0.0 Å for Ag, 0.4 Å for S, 1.8 Å for Zn and 1.9 Å for Sn", "note": "The lattice lengths are the unstrained crystal's, and the bare levels the strained film's.", "hse06_gap_eV": 1.32, "r2scan_rvv10_gap_without_spin_orbit_coupling_eV": 0.64, "spin_orbit_coupling_included": true, "bare_ionisation_energy_eV": 5.68, "bare_electron_affinity_eV": 4.36}, "fit": "2 cells of Ag₂ZnSnS₄(001) on 1 of Bi₂Se₃O₁₀(100), with [110] along [010], in 59.5 Å² and 154 atoms; the film is strained by +4.2% and −3.8% in the plane and −0.4% along its normal", "values": {"valence_offset_eV": 3.03, "conduction_offset_eV": -0.09, "work_of_separation_J_per_m2": 0.28, "shortest_distance_across_A": 2.49, "interface_dipole_eV": -0.39, "alignment": "between types I and II, as the two conduction edges are nearly level"}, "standard_errors": {}, "definitions": {"valence_offset_eV": "The film's valence edge less the substrate's.", "conduction_offset_eV": "The film's conduction edge less the substrate's.", "work_of_separation_J_per_m2": "The energy to part the interface into two relaxed slabs, with the film still strained.", "shortest_distance_across_A": "The shortest distance between an atom of the substrate and one of the film.", "interface_dipole_eV": "How far joining raises the film's levels against the substrate's, from where a common vacuum level puts them."}, "search": ["the learned potential PET-MAD, with D3's dispersion, relaxed 32 placings, and has a work of separation of 0.37 J/m² for this one", "Bi₂Se₃O₁₀ ends, before relaxing and in one cell of its face, in O, SeO at 1.2 Å, O at 1.6 Å, O at 2.7 Å (the cut goes through a plane of Se₂O₄, and leaves it partly filled, with SeO₂)", "Ag₂ZnSnS₄ ends, before relaxing and in one cell of its face, in Ag, S₂ at 1.6 Å (the cut goes through a plane of Ag₂, and leaves it partly filled, with Ag)"], "other_endings": [], "bonding": "shortest distance across 2.49 Å (Ag–O, the film's atom first); contacts within 1.17 times their covalent radii and 0.7 Å of both atoms' shortest: none", "structure": {"cell_A": [[7.417, 0.0, 0.0], [0.0, 8.029, 0.0], [0.0, 0.0, 60.48]], "symbols": "O O Se O O Se Se O O Bi Bi O O O O O O O O Bi Bi O O Se Se O O O O Se Se O O O O Se Se O O Bi Bi O O O O O O O O Bi Bi O O Se Se O O O O Se Se O O O O Se Se O O Bi Bi O O O O O O O O Bi Bi O O Se Se O O Se O O Ag S S Zn Sn S S Ag Ag S S Zn Sn S S Ag Ag S S Zn Sn S S Ag Ag S S Zn Sn S S Ag Ag S S Zn Sn S S Ag Ag S S Zn Sn S S Ag Ag S S Zn Sn S S Ag Ag S S Zn Sn S S Ag", "substrate_atoms": 90, "positions_from_the_learned_potential_A": [[2.73, 4.58, 7.02], [4.83, 6.29, 7.55], [4.05, 4.92, 7.88], [5.05, 3.59, 8.1], [3.58, 4.99, 9.56], [0.42, 3.93, 9.44], [6.62, 7.86, 9.48], [0.79, 5.57, 9.69], [6.05, 1.4, 9.31], [2.53, 6.81, 10.38], [4.64, 2.9, 10.28], [1.56, 3.02, 10.32], [5.45, 7.11, 10.49], [0.48, 0.03, 10.68], [6.56, 3.88, 10.65], [2.88, 0.78, 11.94], [4.52, 4.75, 12.12], [2.05, 5.73, 12.17], [5.4, 1.63, 12.19], [0.95, 1.98, 12.26], [6.29, 6.1, 12.33], [2.7, 3.25, 12.94], [4.59, 7.27, 13.13], [3.15, 4.85, 13.18], [4.2, 0.91, 13.13], [0.09, 3.87, 13.6], [7.33, 7.89, 13.6], [1.73, 1.31, 14.72], [5.69, 5.33, 14.72], [0.84, 7.97, 14.97], [6.58, 3.96, 14.97], [5.69, 2.59, 15.23], [1.73, 6.6, 15.23], [7.33, 0.03, 16.35], [0.09, 4.04, 16.35], [4.26, 6.97, 16.76], [3.15, 2.96, 16.76], [4.65, 0.6, 16.82], [2.77, 4.62, 16.82], [6.34, 1.84, 17.63], [1.08, 5.86, 17.63], [5.46, 6.21, 17.72], [1.96, 2.2, 17.72], [4.43, 3.03, 17.98], [2.98, 7.05, 17.98], [6.69, 3.91, 19.24], [0.73, 7.92, 19.24], [5.66, 0.73, 19.49], [1.75, 4.74, 19.49], [4.79, 5.1, 19.59], [2.63, 1.08, 19.59], [6.48, 6.34, 20.4], [0.94, 2.32, 20.4], [6.86, 8.0, 20.45], [0.55, 3.98, 20.45], [3.8, 6.91, 20.87], [3.62, 2.9, 20.87], [5.43, 4.35, 21.98], [1.98, 0.34, 21.98], [4.54, 2.98, 22.24], [2.87, 7.0, 22.24], [1.98, 5.63, 22.5], [5.43, 1.61, 22.5], [3.62, 3.07, 23.61], [3.8, 7.08, 23.61], [0.59, 2.12, 24.0], [6.96, 6.08, 24.03], [1.0, 3.72, 24.32], [6.57, 7.73, 24.06], [2.78, 4.98, 24.91], [4.86, 0.85, 24.85], [1.65, 1.23, 25.04], [5.74, 5.33, 24.95], [0.83, 6.18, 25.27], [6.59, 2.25, 24.97], [3.21, 6.86, 26.57], [4.65, 3.03, 26.56], [2.21, 3.91, 26.88], [5.67, 7.76, 26.7], [1.21, 0.15, 26.85], [6.6, 4.1, 26.73], [2.91, 1.4, 27.55], [5.11, 5.46, 27.88], [3.37, 3.02, 27.76], [4.52, 7.04, 27.74], [7.26, 1.89, 27.45], [6.98, 3.68, 29.18], [6.92, 1.99, 29.13], [5.42, 1.44, 29.4], [0.74, 1.13, 29.77], [2.81, 4.92, 53.46], [5.03, 4.94, 52.97], [4.29, 0.9, 52.96], [4.66, 6.93, 51.65], [4.66, 2.92, 51.59], [2.88, 6.9, 50.14], [6.44, 6.95, 50.14], [6.53, 4.93, 48.62], [2.82, 4.92, 48.62], [4.67, 0.95, 46.88], [4.68, 4.88, 46.88], [4.66, 2.92, 45.55], [4.66, 6.93, 45.56], [6.58, 6.93, 44.09], [2.75, 6.93, 44.09], [2.82, 4.93, 42.57], [6.53, 4.92, 42.57], [4.67, 4.97, 40.83], [4.68, 0.86, 40.83], [4.66, 6.93, 39.5], [4.66, 2.92, 39.5], [2.87, 6.93, 38.04], [6.46, 6.93, 38.04], [6.53, 4.93, 36.52], [2.82, 4.92, 36.52], [4.65, 0.92, 34.79], [4.68, 4.91, 34.8], [4.61, 2.93, 33.48], [4.66, 6.93, 33.4], [6.55, 7.16, 31.92], [2.78, 6.69, 31.9], [2.74, 0.96, 31.32], [6.52, 0.91, 53.46], [1.32, 0.92, 52.97], [0.59, 4.92, 52.96], [0.96, 2.92, 51.65], [0.95, 6.93, 51.59], [6.59, 2.89, 50.14], [2.74, 2.94, 50.14], [2.82, 0.91, 48.62], [6.53, 0.91, 48.62], [0.96, 4.97, 46.88], [0.97, 0.86, 46.88], [0.96, 6.93, 45.55], [0.96, 2.92, 45.56], [2.87, 2.92, 44.09], [6.46, 2.91, 44.09], [6.53, 0.91, 42.57], [2.82, 0.91, 42.57], [0.96, 0.95, 40.83], [0.97, 4.88, 40.83], [0.96, 2.92, 39.5], [0.96, 6.93, 39.5], [6.58, 2.92, 38.04], [2.75, 2.91, 38.04], [2.82, 0.91, 36.52], [6.53, 0.91, 36.52], [0.95, 5.02, 34.79], [0.99, 0.86, 34.78], [0.96, 6.94, 33.35], [0.97, 2.94, 33.49], [2.85, 3.24, 32.0], [6.45, 2.64, 32.14], [6.53, 4.89, 31.22]], "relaxed_positions_A": [[2.73, 4.58, 7.02], [4.83, 6.29, 7.55], [4.05, 4.92, 7.88], [5.05, 3.59, 8.1], [3.58, 4.99, 9.56], [0.42, 3.93, 9.44], [6.62, 7.86, 9.48], [0.79, 5.57, 9.69], [6.05, 1.4, 9.31], [2.53, 6.81, 10.38], [4.64, 2.9, 10.28], [1.56, 3.02, 10.32], [5.45, 7.11, 10.49], [0.48, 0.03, 10.68], [6.56, 3.88, 10.65], [2.88, 0.78, 11.94], [4.52, 4.75, 12.12], [2.05, 5.73, 12.17], [5.4, 1.63, 12.19], [0.95, 1.98, 12.26], [6.29, 6.1, 12.33], [2.7, 3.25, 12.94], [4.59, 7.27, 13.13], [3.15, 4.85, 13.18], [4.2, 0.91, 13.13], [0.09, 3.87, 13.6], [7.33, 7.89, 13.6], [1.73, 1.31, 14.72], [5.69, 5.33, 14.72], [0.84, 7.97, 14.97], [6.58, 3.96, 14.97], [5.69, 2.59, 15.23], [1.73, 6.6, 15.23], [7.33, 0.03, 16.35], [0.09, 4.04, 16.35], [4.26, 6.97, 16.76], [3.15, 2.96, 16.76], [4.65, 0.6, 16.82], [2.77, 4.62, 16.82], [6.34, 1.84, 17.63], [1.08, 5.86, 17.63], [5.46, 6.21, 17.72], [1.96, 2.2, 17.72], [4.43, 3.03, 17.98], [2.98, 7.05, 17.98], [6.69, 3.91, 19.24], [0.73, 7.92, 19.24], [5.66, 0.73, 19.49], [1.75, 4.74, 19.49], [4.79, 5.1, 19.59], [2.63, 1.08, 19.59], [6.48, 6.34, 20.4], [0.94, 2.32, 20.4], [6.86, 8.0, 20.45], [0.55, 3.98, 20.45], [3.8, 6.91, 20.87], [3.62, 2.9, 20.87], [5.43, 4.35, 21.98], [1.98, 0.34, 21.98], [4.54, 2.98, 22.24], [2.87, 7.0, 22.24], [1.98, 5.63, 22.5], [5.43, 1.61, 22.5], [3.62, 3.07, 23.61], [3.8, 7.08, 23.61], [0.61, 2.13, 24.03], [6.98, 6.09, 24.05], [1.02, 3.74, 24.4], [6.56, 7.74, 24.03], [2.8, 5.01, 24.97], [4.88, 0.84, 24.9], [1.61, 1.21, 25.09], [5.75, 5.36, 24.94], [0.84, 6.2, 25.29], [6.56, 2.29, 24.94], [3.27, 6.87, 26.57], [4.68, 3.07, 26.56], [2.26, 3.95, 26.95], [5.73, 7.76, 26.72], [1.23, 0.22, 26.98], [6.64, 4.12, 26.72], [2.97, 1.43, 27.54], [5.16, 5.46, 27.88], [3.44, 3.05, 27.79], [4.56, 7.03, 27.75], [7.25, 1.92, 27.39], [7.02, 3.67, 29.14], [6.91, 2.0, 29.11], [5.39, 1.46, 29.28], [0.73, 1.03, 29.59], [2.81, 4.9, 53.35], [5.03, 4.91, 52.86], [4.3, 0.88, 52.86], [4.67, 6.91, 51.54], [4.66, 2.9, 51.49], [2.89, 6.88, 50.04], [6.45, 6.93, 50.04], [6.53, 4.9, 48.52], [2.83, 4.9, 48.52], [4.67, 0.93, 46.78], [4.68, 4.86, 46.78], [4.67, 2.89, 45.45], [4.67, 6.91, 45.45], [6.58, 6.91, 43.99], [2.75, 6.91, 43.99], [2.82, 4.9, 42.47], [6.53, 4.9, 42.47], [4.67, 4.95, 40.72], [4.68, 0.84, 40.72], [4.67, 6.91, 39.4], [4.67, 2.89, 39.4], [2.87, 6.91, 37.93], [6.46, 6.91, 37.93], [6.53, 4.9, 36.42], [2.83, 4.9, 36.42], [4.65, 0.9, 34.68], [4.69, 4.87, 34.67], [4.62, 2.89, 33.36], [4.66, 6.9, 33.29], [6.54, 7.17, 31.8], [2.78, 6.64, 31.78], [2.78, 0.91, 31.25], [6.52, 0.89, 53.35], [1.32, 0.9, 52.86], [0.59, 4.89, 52.86], [0.96, 2.9, 51.54], [0.96, 6.91, 51.49], [6.59, 2.87, 50.04], [2.74, 2.92, 50.04], [2.82, 0.89, 48.52], [6.53, 0.89, 48.52], [0.97, 4.95, 46.78], [0.97, 0.84, 46.78], [0.96, 6.91, 45.45], [0.96, 2.89, 45.45], [2.87, 2.9, 43.99], [6.46, 2.89, 43.99], [6.53, 0.89, 42.47], [2.83, 0.89, 42.47], [0.97, 0.93, 40.72], [0.97, 4.86, 40.72], [0.96, 2.89, 39.4], [0.96, 6.91, 39.4], [6.58, 2.9, 37.93], [2.75, 2.89, 37.93], [2.82, 0.89, 36.42], [6.53, 0.89, 36.42], [0.95, 4.98, 34.67], [1.0, 0.83, 34.67], [0.96, 6.92, 33.23], [1.01, 2.91, 33.39], [2.86, 3.2, 31.85], [6.48, 2.6, 32.0], [6.52, 4.88, 31.25]], "largest_force_eV_per_A": 0.049}, "notes_on_the_results": {"warnings": ["Bi₂Se₃O₁₀'s bare levels, and so the dipole, are those of its partly filled plane, and may be far from a real surface's. So may the line-up, where the crystals hardly bond.", "The slab of Ag₂ZnSnS₄ carries a field, by which its levels are put 0.26 eV higher at the interface than in its middle. The values are less sure for that.", "Ag₂ZnSnS₄'s bare levels, and so the dipole, are those of its partly filled plane, and may be far from a real surface's. So may the line-up, where the crystals hardly bond.", "The joined cell has rearranged, moving an atom of O in Bi₂Se₃O₁₀ by 1.8 Å, and another search could end elsewhere.", "Alone, the slab of Bi₂Se₃O₁₀ has rearranged, moving an atom of O by 1.4 Å. Its bare levels are that slab's, and the work is measured against it.", "The comparison with measurements had no search of the whole zone, and took every spin–orbit shift from r²SCAN, so it doesn't test how the edges of Bi₂Se₃O₁₀ are found here."]}, "run_times": ["structure search with the learned potential PET-MAD and D3 (154 atoms): 691 s on 16 vCPUs (AMD EPYC).", "r²SCAN+rVV10 potentials and edges of a bulk crystal in our DFT code, 2 runs (8 to 30 atoms): 5 to 12 s each on 16 vCPUs (AMD EPYC).", "HSE06 band edges of a bulk crystal in our DFT code (30 atoms): 10 s on 60 vCPUs (AMD EPYC).", "HSE06 band edges of a bulk crystal in our DFT code (8 atoms): 12 s on 16 vCPUs (AMD EPYC).", "r²SCAN+rVV10 relaxation of a slab in our DFT code, 3 runs (64 to 154 atoms): 38 to 942 s each on 16 vCPUs (AMD EPYC).", "r²SCAN+rVV10 single point of a slab in our DFT code, 3 runs (64 to 154 atoms): 73 to 319 s each on 16 vCPUs (AMD EPYC).", "HSE06 band edges of Bi₂Se₃O₁₀, at listed points and over the zone, in our DFT code (30 atoms): 31 s on 16 vCPUs (Intel Xeon).", "HSE06 band edges of Bi₂Se₃O₁₀ over the zone, without and with spin–orbit coupling, each started from r²SCAN, in our DFT code (30 atoms): 659 s on 16 vCPUs (Intel Xeon).", "HSE06 band edges of Ag₂ZnSnS₄, at listed points and over the zone, in our DFT code (8 atoms): 12 s on 16 vCPUs (AMD EPYC)."]}